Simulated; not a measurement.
{"series": "Thermal ALD on Mo(321) from MoOCl4", "what_changes": "the co-reactant", "about": "These values are gathered from the members' own records, and the series may have further members that aren't given here. A pair of members is compared in the methods that have both. The methods disagree on it if two put it in opposite orders, each by more than any stated margin, and it's otherwise too close to tell if one is within that margin. Signs are counted likewise. A percentage is null where the mean size is within the margin. Agreement between methods doesn't show that they're right.", "quantities": [{"quantity": "the lowest temperature at which the film grows, limited or not, in K", "methods_and_checks": ["Our own mean-field simulations of thermal ALD on one face of the film, every 25 °C from 50 to 650 °C, with rate constants from plane-wave DFT: rev-vdW-DF2's structures and vibrations, and each functional's single points. Doses are 10 Pa of the precursor for 2 s and 100 Pa of each co-reactant for 10 s. optB88-vdW is close kin to rev-vdW-DF2, and RPBE has no dispersion, which can give a molecule a false barrier to landing. The model has only the film's own surface and buries free carbon only where a quantity says so, so it can miss the decomposition that ends a real window. It assumes that by-products never return, so that an uphill cycle can run, that a dose of Si or B limits itself, and that just one layer of a compound film can react in a cycle, and mixes freely. It also assumes that H and a co-reactant's own species don't crowd the precursor's, though in DFT's layers they do. Many windows rest on that, so a note gives rev-vdW-DF2's value with shared crowding where it differs. Each cycle has its own list of steps, whose choice can change a carbon-bearing precursor's growth hundreds of times, and decide whether there is any. A full layer can jam, since a step's products need their whole size in it, which can give a false lack of growth. Growth can be very sensitive to those sizes: making one residue 7% smaller cut one cycle's a hundredfold, and giving fragments that differ only in H their own sizes, in place of one, moved some onsets by over 200 K, in several functionals alike. Growth counts as the film's where it's near its composition, the precursor doesn't go on depositing with its residues, and no one foreign solid stays favoured, with over one atom a nm² of its foreign elements on the face, through all the doses (in unlimited growth, the precursor's) of the last cycle, or of most of the last ones where they swing. One usually is after some dose, so a real film may be impure. Growth doesn't count as self-limited where a longer dose of the precursor, or of a co-reactant with Al or Zn, was found to raise the deposit steeply, to several layers. All four functionals put every checked deposition from a halide, a carbonyl or RuO4 too far uphill, by about half of its enthalpy's mean size, so a lack of growth, or etching, may be false even where they agree. This model missed our pass mark against published processes (70% of each outcome right, and temperatures within 50 K, better than guessing their median and 75% in order). So did an earlier version, whose cases guided its changes. It ran at its own doses, on flat faces, and is fitted to no case, but wasn't built blind to any. Growth counted, self-limited or not, at any temperature that the paper tried, unless one foreign solid stayed favoured. The figures are rev-vdW-DF2's. Its new cases are too few for a pass. Of 6 processes that grew the metal, it grew it in 3, but all of those are just old cases with one more dose. In 6 that grew an oxide or a nitride, it grew no metal, but nothing else either. For 7 precursors, its temperatures of decomposition were a mean 219 K from the published ones (42% of the absolute temperature; +162 K with its sign), or 120 K (23%; +40 K) if their carbon can become graphite, against 85 K for guessing their median. Many of the published ones are only upper bounds, and one is disputed. On the old cases, which are no test of the changes, it grew the metal in 19 of the 24 that did (RPBE in 4, and rev-vdW-DF2 in 2 if every adsorbate crowds every other), and wrongly in 3 of the 11 that didn't. It was off by 78 K (16%; +58 K) in 18 lowest reported temperatures of growth, against 47 K for guessing, and by 267 K (50%; +255 K) in 8 of decomposition, or 126 K (24%; +37 K) with graphite, against 86 K. Temperatures outside 50 to 650 °C count as those ends, and without graphite 9 of the 15 precursors didn't decompose below 650 °C. Most of the processes that grew the metal burn the ligands of Ru, Rh or Ir, and none confirms the model's growth from a chloride, or of a silicide or an aluminide. The model also missed our pass mark on published processes for Co, Cu, Ni, Pt, W and four nitrides, with no silicide or aluminide among them. They were listed beforehand, but the model was then changed after runs on closely related cycles, and a few weren't calculated. In rev-vdW-DF2 it grew the metal in 13 of 15 that did (7 if every adsorbate crowds every other, and 4 in RPBE), though two of those were only a Cu precursor's own decomposition. The count stayed at 13 until more of nitrogen's steps were added, which made it 14, but that came after these results had been seen, so the gain is no test. It grew the metal in just 2 of 12 more that had been set aside as poorer tests. It grew a conducting nitride in 2 of 10 that did, and only from 450 °C. Of 28 that gave an oxide, another nitride or nothing, it wrongly grew the conductor in 11 (4 with that crowding), and nothing in 14. With O₂ or O₃ as the only co-reactant, all 12 processes of Co, Cu, Ni and W really gave oxides, but it gave the metal in 7. It was off by a mean 122 K (23% of the absolute temperature; +89 K with its sign) in 11 lowest reported temperatures of growth, most of all on the nitrides, against 79 K for guessing their median. In 11 temperatures of decomposition, many only bounds and none on Cu or Ni, it was off by 264 K (51%; +264 K), or 135 K (26%; +84 K) with graphite, against 66 K. Those figures count as 650 °C the 2 that didn't grow below that, and the 7 that didn't decompose (1 with graphite)."], "members": [{"member": "Al(CH3)3", "note": "None up to 923 K in r²SCAN+rVV10, optB88-vdW and RPBE. With shared crowding, none. The cycles already deposit from 498 K in RPBE (solid C), and only the favouring of that solid keeps this from counting. How much of it would form wasn't calculated. At 350 °C rev-vdW-DF2 favours solid MoO2 after MoOCl4, by 0.39 eV an atom; and Al2O3 after Al(CH3)3, by 0.78 eV an atom. The model keeps such atoms on top, for another dose to remove, so a real film may be less pure, or that solid. In the model all sites are alike, and each fragment and top has the best place that was found, so on this face every site can act as the step's edge, and the terraces have no paths of their own. MoO3 leaves as fast as its vapour pressure in the model allows at 650 °C in rev-vdW-DF2. That rate is an upper bound, and the pressure can be several powers of ten off, so any etching, onset or end of growth there is unsure. At 300 °C in rev-vdW-DF2 the cycles don't settle, but swing, and their mean is given. Such swings need the model's uniform layer, and may not be real. Up to 400 °C the film is etched as MoOCl3 in only some functionals (325 to 400 °C in RPBE), so that may be their error. Near or below the simulated amounts of C* and O*, DFT's layers rebuild the face or react, so their saturation is unsure, and a real face may go on reacting.", "rev-vdW-DF2": 573.0}, {"member": "B2H6", "note": "None up to 923 K in rev-vdW-DF2, r²SCAN+rVV10 and optB88-vdW. The cycles already deposit from 523 K in RPBE (solid B2O3), and only the favouring of that solid keeps this from counting. How much of it would form wasn't calculated. In the model all sites are alike, and each fragment and top has the best place that was found, so on this face every site can act as the step's edge, and the terraces have no paths of their own. Up to 400 °C the film is etched as MoOCl3 in only some functionals (150, 225 and 300 to 400 °C in RPBE), so that may be their error. Up to 400 °C the film is etched as MoO2Cl2 in only some functionals (175 to 200 °C in RPBE), so that may be their error. Near or below the simulated amounts of B* and O*, DFT's layers rebuild the face or react, so their saturation is unsure, and a real face may go on reacting.", "RPBE": 548.0}, {"member": "CH3OH", "note": "None up to 923 K in rev-vdW-DF2, r²SCAN+rVV10, optB88-vdW and RPBE. In the model all sites are alike, and each fragment and top has the best place that was found, so on this face every site can act as the step's edge, and the terraces have no paths of their own. Up to 400 °C the film is etched as MoOCl3 in only some functionals (225 to 400 °C in RPBE), so that may be their error. Up to 400 °C the film is etched as MoO2Cl2 in only some functionals (200 °C in RPBE), so that may be their error. Near or below the simulated amounts of O*, DFT's layers rebuild the face or react, so their saturation is unsure, and a real face may go on reacting."}, {"member": "H2", "note": "None up to 923 K in rev-vdW-DF2, r²SCAN+rVV10, optB88-vdW and RPBE. In the model all sites are alike, and each fragment and top has the best place that was found, so on this face every site can act as the step's edge, and the terraces have no paths of their own. Up to 400 °C the film is etched as MoOCl3 in only some functionals (225 to 400 °C in RPBE), so that may be their error. Up to 400 °C the film is etched as MoO2Cl2 in only some functionals (200 °C in RPBE), so that may be their error. Near or below the simulated amounts of O*, DFT's layers rebuild the face or react, so their saturation is unsure, and a real face may go on reacting."}, {"member": "H2O", "note": "None up to 923 K in rev-vdW-DF2, r²SCAN+rVV10, optB88-vdW and RPBE. In the model all sites are alike, and each fragment and top has the best place that was found, so on this face every site can act as the step's edge, and the terraces have no paths of their own. Up to 400 °C the film is etched as MoO2Cl2 in only some functionals (200 °C in RPBE), so that may be their error. Up to 400 °C the film is etched as MoOCl3 in only some functionals (225 to 400 °C in RPBE), so that may be their error. Near or below the simulated amounts of O*, DFT's layers rebuild the face or react, so their saturation is unsure, and a real face may go on reacting."}, {"member": "HCOOH", "note": "None up to 923 K in rev-vdW-DF2, r²SCAN+rVV10, optB88-vdW and RPBE. In the model all sites are alike, and each fragment and top has the best place that was found, so on this face every site can act as the step's edge, and the terraces have no paths of their own. Up to 400 °C the film is etched as MoOCl3 in only some functionals (225 to 400 °C in RPBE), so that may be their error. Up to 400 °C the film is etched as MoO2Cl2 in only some functionals (200 °C in RPBE), so that may be their error. Near or below the simulated amounts of O*, DFT's layers rebuild the face or react, so their saturation is unsure, and a real face may go on reacting."}, {"member": "N2H4", "note": "None up to 923 K in rev-vdW-DF2, r²SCAN+rVV10, optB88-vdW and RPBE. In the model all sites are alike, and each fragment and top has the best place that was found, so on this face every site can act as the step's edge, and the terraces have no paths of their own. MoO3 leaves as fast as its vapour pressure in the model allows at 625 °C in rev-vdW-DF2. That rate is an upper bound, and the pressure can be several powers of ten off, so any etching, onset or end of growth there is unsure. Up to 400 °C the film is etched as MoOCl3 in only some functionals (225 to 400 °C in RPBE), so that may be their error. Up to 400 °C the film is etched as MoO2Cl2 in only some functionals (200 °C in RPBE), so that may be their error. Near or below the simulated amounts of N* and O*, DFT's layers rebuild the face or react, so their saturation is unsure, and a real face may go on reacting."}, {"member": "NH3", "note": "None up to 923 K in rev-vdW-DF2, r²SCAN+rVV10, optB88-vdW and RPBE. In the model all sites are alike, and each fragment and top has the best place that was found, so on this face every site can act as the step's edge, and the terraces have no paths of their own. Up to 400 °C the film is etched as MoOCl3 in only some functionals (225 to 400 °C in RPBE), so that may be their error. Up to 400 °C the film is etched as MoO2Cl2 in only some functionals (200 °C in RPBE), so that may be their error. Near or below the simulated amounts of N* and O*, DFT's layers rebuild the face or react, so their saturation is unsure, and a real face may go on reacting."}, {"member": "O2", "note": "None up to 923 K in rev-vdW-DF2, r²SCAN+rVV10, optB88-vdW and RPBE. In the model all sites are alike, and each fragment and top has the best place that was found, so on this face every site can act as the step's edge, and the terraces have no paths of their own. Near or below the simulated amounts of O*, DFT's layers rebuild the face or react, so their saturation is unsure, and a real face may go on reacting."}, {"member": "O2 and then H2", "note": "None up to 923 K in rev-vdW-DF2, r²SCAN+rVV10, optB88-vdW and RPBE. In the model all sites are alike, and each fragment and top has the best place that was found, so on this face every site can act as the step's edge, and the terraces have no paths of their own. MoO3 leaves as fast as its vapour pressure in the model allows at 350 °C in RPBE. That rate is an upper bound, and the pressure can be several powers of ten off, so any etching, onset or end of growth there is unsure. Up to 400 °C the film is etched as MoOCl3 in only some functionals (350 °C in RPBE), so that may be their error. Near or below the simulated amounts of O*, DFT's layers rebuild the face or react, so their saturation is unsure, and a real face may go on reacting."}, {"member": "Si2H6", "note": "None up to 923 K in rev-vdW-DF2, r²SCAN+rVV10, optB88-vdW and RPBE. The cycles already deposit from 323 K in optB88-vdW (solid SiO2) and 448 K in RPBE (solid SiO2), and only the favouring of that solid keeps this from counting. How much of it would form wasn't calculated. In the model all sites are alike, and each fragment and top has the best place that was found, so on this face every site can act as the step's edge, and the terraces have no paths of their own. MoO3 or MoOCl3 or SiO leaves as fast as its vapour pressure in the model allows at 550 to 650 °C in rev-vdW-DF2; 50 and 550 to 650 °C in optB88-vdW; 300 and 425 to 500 °C in RPBE. That rate is an upper bound, and the pressure can be several powers of ten off, so any etching, onset or end of growth there is unsure. At 275 to 300 °C in RPBE the cycles don't settle, but swing, and their mean is given. Such swings need the model's uniform layer, and may not be real. Up to 400 °C the film is etched as MoOCl3 in only some functionals (50 to 150 and 325 to 400 °C in RPBE), so that may be their error. Near or below the simulated amounts of O*, DFT's layers rebuild the face or react, so their saturation is unsure, and a real face may go on reacting."}, {"member": "SiH4", "note": "None up to 923 K in rev-vdW-DF2, r²SCAN+rVV10, optB88-vdW and RPBE. The cycles already deposit from 323 K in optB88-vdW (solid SiO2) and 448 K in RPBE (solid SiO2), and only the favouring of that solid keeps this from counting. How much of it would form wasn't calculated. In the model all sites are alike, and each fragment and top has the best place that was found, so on this face every site can act as the step's edge, and the terraces have no paths of their own. MoO3 or MoOCl3 or SiO leaves as fast as its vapour pressure in the model allows at 550 to 650 °C in rev-vdW-DF2; 50 and 550 to 650 °C in optB88-vdW; 300 and 425 to 500 °C in RPBE. That rate is an upper bound, and the pressure can be several powers of ten off, so any etching, onset or end of growth there is unsure. At 275 to 300 °C in RPBE the cycles don't settle, but swing, and their mean is given. Such swings need the model's uniform layer, and may not be real. Up to 400 °C the film is etched as MoOCl3 in only some functionals (50 to 150 and 325 to 400 °C in RPBE), so that may be their error. Near or below the simulated amounts of O*, DFT's layers rebuild the face or react, so their saturation is unsure, and a real face may go on reacting."}]}, {"quantity": "the width of the film's window of self-limited growth up to 400 °C, in K (25 for each temperature in it)", "methods_and_checks": ["Our own mean-field simulations of thermal ALD on one face of the film, every 25 °C from 50 to 650 °C, with rate constants from plane-wave DFT: rev-vdW-DF2's structures and vibrations, and each functional's single points. Doses are 10 Pa of the precursor for 2 s and 100 Pa of each co-reactant for 10 s. optB88-vdW is close kin to rev-vdW-DF2, and RPBE has no dispersion, which can give a molecule a false barrier to landing. The model has only the film's own surface and buries free carbon only where a quantity says so, so it can miss the decomposition that ends a real window. It assumes that by-products never return, so that an uphill cycle can run, that a dose of Si or B limits itself, and that just one layer of a compound film can react in a cycle, and mixes freely. It also assumes that H and a co-reactant's own species don't crowd the precursor's, though in DFT's layers they do. Many windows rest on that, so a note gives rev-vdW-DF2's value with shared crowding where it differs. Each cycle has its own list of steps, whose choice can change a carbon-bearing precursor's growth hundreds of times, and decide whether there is any. A full layer can jam, since a step's products need their whole size in it, which can give a false lack of growth. Growth can be very sensitive to those sizes: making one residue 7% smaller cut one cycle's a hundredfold, and giving fragments that differ only in H their own sizes, in place of one, moved some onsets by over 200 K, in several functionals alike. Growth counts as the film's where it's near its composition, the precursor doesn't go on depositing with its residues, and no one foreign solid stays favoured, with over one atom a nm² of its foreign elements on the face, through all the doses (in unlimited growth, the precursor's) of the last cycle, or of most of the last ones where they swing. One usually is after some dose, so a real film may be impure. Growth doesn't count as self-limited where a longer dose of the precursor, or of a co-reactant with Al or Zn, was found to raise the deposit steeply, to several layers. All four functionals put every checked deposition from a halide, a carbonyl or RuO4 too far uphill, by about half of its enthalpy's mean size, so a lack of growth, or etching, may be false even where they agree. This model missed our pass mark against published processes (70% of each outcome right, and temperatures within 50 K, better than guessing their median and 75% in order). So did an earlier version, whose cases guided its changes. It ran at its own doses, on flat faces, and is fitted to no case, but wasn't built blind to any. Growth counted, self-limited or not, at any temperature that the paper tried, unless one foreign solid stayed favoured. The figures are rev-vdW-DF2's. Its new cases are too few for a pass. Of 6 processes that grew the metal, it grew it in 3, but all of those are just old cases with one more dose. In 6 that grew an oxide or a nitride, it grew no metal, but nothing else either. For 7 precursors, its temperatures of decomposition were a mean 219 K from the published ones (42% of the absolute temperature; +162 K with its sign), or 120 K (23%; +40 K) if their carbon can become graphite, against 85 K for guessing their median. Many of the published ones are only upper bounds, and one is disputed. On the old cases, which are no test of the changes, it grew the metal in 19 of the 24 that did (RPBE in 4, and rev-vdW-DF2 in 2 if every adsorbate crowds every other), and wrongly in 3 of the 11 that didn't. It was off by 78 K (16%; +58 K) in 18 lowest reported temperatures of growth, against 47 K for guessing, and by 267 K (50%; +255 K) in 8 of decomposition, or 126 K (24%; +37 K) with graphite, against 86 K. Temperatures outside 50 to 650 °C count as those ends, and without graphite 9 of the 15 precursors didn't decompose below 650 °C. Most of the processes that grew the metal burn the ligands of Ru, Rh or Ir, and none confirms the model's growth from a chloride, or of a silicide or an aluminide. The model also missed our pass mark on published processes for Co, Cu, Ni, Pt, W and four nitrides, with no silicide or aluminide among them. They were listed beforehand, but the model was then changed after runs on closely related cycles, and a few weren't calculated. In rev-vdW-DF2 it grew the metal in 13 of 15 that did (7 if every adsorbate crowds every other, and 4 in RPBE), though two of those were only a Cu precursor's own decomposition. The count stayed at 13 until more of nitrogen's steps were added, which made it 14, but that came after these results had been seen, so the gain is no test. It grew the metal in just 2 of 12 more that had been set aside as poorer tests. It grew a conducting nitride in 2 of 10 that did, and only from 450 °C. Of 28 that gave an oxide, another nitride or nothing, it wrongly grew the conductor in 11 (4 with that crowding), and nothing in 14. With O₂ or O₃ as the only co-reactant, all 12 processes of Co, Cu, Ni and W really gave oxides, but it gave the metal in 7. It was off by a mean 122 K (23% of the absolute temperature; +89 K with its sign) in 11 lowest reported temperatures of growth, most of all on the nitrides, against 79 K for guessing their median. In 11 temperatures of decomposition, many only bounds and none on Cu or Ni, it was off by 264 K (51%; +264 K), or 135 K (26%; +84 K) with graphite, against 66 K. Those figures count as 650 °C the 2 that didn't grow below that, and the 7 that didn't decompose (1 with graphite)."], "members": [{"member": "Al(CH3)3", "note": "With shared crowding, 0 K. At 350 °C rev-vdW-DF2 favours solid MoO2 after MoOCl4, by 0.39 eV an atom; and Al2O3 after Al(CH3)3, by 0.78 eV an atom. The model keeps such atoms on top, for another dose to remove, so a real film may be less pure, or that solid. In the model all sites are alike, and each fragment and top has the best place that was found, so on this face every site can act as the step's edge, and the terraces have no paths of their own. MoO3 leaves as fast as its vapour pressure in the model allows at 650 °C in rev-vdW-DF2. That rate is an upper bound, and the pressure can be several powers of ten off, so any etching, onset or end of growth there is unsure. At 300 °C in rev-vdW-DF2 the cycles don't settle, but swing, and their mean is given. Such swings need the model's uniform layer, and may not be real. Up to 400 °C the film is etched as MoOCl3 in only some functionals (325 to 400 °C in RPBE), so that may be their error. Near or below the simulated amounts of C* and O*, DFT's layers rebuild the face or react, so their saturation is unsure, and a real face may go on reacting.", "rev-vdW-DF2": 125.0, "r²SCAN+rVV10": 0.0, "optB88-vdW": 0.0, "RPBE": 0.0}, {"member": "B2H6", "note": "In the model all sites are alike, and each fragment and top has the best place that was found, so on this face every site can act as the step's edge, and the terraces have no paths of their own. Up to 400 °C the film is etched as MoOCl3 in only some functionals (150, 225 and 300 to 400 °C in RPBE), so that may be their error. Up to 400 °C the film is etched as MoO2Cl2 in only some functionals (175 to 200 °C in RPBE), so that may be their error. Near or below the simulated amounts of B* and O*, DFT's layers rebuild the face or react, so their saturation is unsure, and a real face may go on reacting.", "rev-vdW-DF2": 0.0, "r²SCAN+rVV10": 0.0, "optB88-vdW": 0.0, "RPBE": 25.0}, {"member": "CH3OH", "note": "In the model all sites are alike, and each fragment and top has the best place that was found, so on this face every site can act as the step's edge, and the terraces have no paths of their own. Up to 400 °C the film is etched as MoOCl3 in only some functionals (225 to 400 °C in RPBE), so that may be their error. Up to 400 °C the film is etched as MoO2Cl2 in only some functionals (200 °C in RPBE), so that may be their error. Near or below the simulated amounts of O*, DFT's layers rebuild the face or react, so their saturation is unsure, and a real face may go on reacting.", "rev-vdW-DF2": 0.0, "r²SCAN+rVV10": 0.0, "optB88-vdW": 0.0, "RPBE": 0.0}, {"member": "H2", "note": "In the model all sites are alike, and each fragment and top has the best place that was found, so on this face every site can act as the step's edge, and the terraces have no paths of their own. Up to 400 °C the film is etched as MoOCl3 in only some functionals (225 to 400 °C in RPBE), so that may be their error. Up to 400 °C the film is etched as MoO2Cl2 in only some functionals (200 °C in RPBE), so that may be their error. Near or below the simulated amounts of O*, DFT's layers rebuild the face or react, so their saturation is unsure, and a real face may go on reacting.", "rev-vdW-DF2": 0.0, "r²SCAN+rVV10": 0.0, "optB88-vdW": 0.0, "RPBE": 0.0}, {"member": "H2O", "note": "In the model all sites are alike, and each fragment and top has the best place that was found, so on this face every site can act as the step's edge, and the terraces have no paths of their own. Up to 400 °C the film is etched as MoO2Cl2 in only some functionals (200 °C in RPBE), so that may be their error. Up to 400 °C the film is etched as MoOCl3 in only some functionals (225 to 400 °C in RPBE), so that may be their error. Near or below the simulated amounts of O*, DFT's layers rebuild the face or react, so their saturation is unsure, and a real face may go on reacting.", "rev-vdW-DF2": 0.0, "r²SCAN+rVV10": 0.0, "optB88-vdW": 0.0, "RPBE": 0.0}, {"member": "HCOOH", "note": "In the model all sites are alike, and each fragment and top has the best place that was found, so on this face every site can act as the step's edge, and the terraces have no paths of their own. Up to 400 °C the film is etched as MoOCl3 in only some functionals (225 to 400 °C in RPBE), so that may be their error. Up to 400 °C the film is etched as MoO2Cl2 in only some functionals (200 °C in RPBE), so that may be their error. Near or below the simulated amounts of O*, DFT's layers rebuild the face or react, so their saturation is unsure, and a real face may go on reacting.", "rev-vdW-DF2": 0.0, "r²SCAN+rVV10": 0.0, "optB88-vdW": 0.0, "RPBE": 0.0}, {"member": "N2H4", "note": "In the model all sites are alike, and each fragment and top has the best place that was found, so on this face every site can act as the step's edge, and the terraces have no paths of their own. MoO3 leaves as fast as its vapour pressure in the model allows at 625 °C in rev-vdW-DF2. That rate is an upper bound, and the pressure can be several powers of ten off, so any etching, onset or end of growth there is unsure. Up to 400 °C the film is etched as MoOCl3 in only some functionals (225 to 400 °C in RPBE), so that may be their error. Up to 400 °C the film is etched as MoO2Cl2 in only some functionals (200 °C in RPBE), so that may be their error. Near or below the simulated amounts of N* and O*, DFT's layers rebuild the face or react, so their saturation is unsure, and a real face may go on reacting.", "rev-vdW-DF2": 0.0, "r²SCAN+rVV10": 0.0, "optB88-vdW": 0.0, "RPBE": 0.0}, {"member": "NH3", "note": "In the model all sites are alike, and each fragment and top has the best place that was found, so on this face every site can act as the step's edge, and the terraces have no paths of their own. Up to 400 °C the film is etched as MoOCl3 in only some functionals (225 to 400 °C in RPBE), so that may be their error. Up to 400 °C the film is etched as MoO2Cl2 in only some functionals (200 °C in RPBE), so that may be their error. Near or below the simulated amounts of N* and O*, DFT's layers rebuild the face or react, so their saturation is unsure, and a real face may go on reacting.", "rev-vdW-DF2": 0.0, "r²SCAN+rVV10": 0.0, "optB88-vdW": 0.0, "RPBE": 0.0}, {"member": "O2", "note": "In the model all sites are alike, and each fragment and top has the best place that was found, so on this face every site can act as the step's edge, and the terraces have no paths of their own. Near or below the simulated amounts of O*, DFT's layers rebuild the face or react, so their saturation is unsure, and a real face may go on reacting.", "rev-vdW-DF2": 0.0, "r²SCAN+rVV10": 0.0, "optB88-vdW": 0.0, "RPBE": 0.0}, {"member": "O2 and then H2", "note": "In the model all sites are alike, and each fragment and top has the best place that was found, so on this face every site can act as the step's edge, and the terraces have no paths of their own. MoO3 leaves as fast as its vapour pressure in the model allows at 350 °C in RPBE. That rate is an upper bound, and the pressure can be several powers of ten off, so any etching, onset or end of growth there is unsure. Up to 400 °C the film is etched as MoOCl3 in only some functionals (350 °C in RPBE), so that may be their error. Near or below the simulated amounts of O*, DFT's layers rebuild the face or react, so their saturation is unsure, and a real face may go on reacting.", "rev-vdW-DF2": 0.0, "r²SCAN+rVV10": 0.0, "optB88-vdW": 0.0, "RPBE": 0.0}, {"member": "Si2H6", "note": "In the model all sites are alike, and each fragment and top has the best place that was found, so on this face every site can act as the step's edge, and the terraces have no paths of their own. MoO3 or MoOCl3 or SiO leaves as fast as its vapour pressure in the model allows at 550 to 650 °C in rev-vdW-DF2; 50 and 550 to 650 °C in optB88-vdW; 300 and 425 to 500 °C in RPBE. That rate is an upper bound, and the pressure can be several powers of ten off, so any etching, onset or end of growth there is unsure. At 275 to 300 °C in RPBE the cycles don't settle, but swing, and their mean is given. Such swings need the model's uniform layer, and may not be real. Up to 400 °C the film is etched as MoOCl3 in only some functionals (50 to 150 and 325 to 400 °C in RPBE), so that may be their error. Near or below the simulated amounts of O*, DFT's layers rebuild the face or react, so their saturation is unsure, and a real face may go on reacting.", "rev-vdW-DF2": 0.0, "r²SCAN+rVV10": 0.0, "optB88-vdW": 0.0, "RPBE": 0.0}, {"member": "SiH4", "note": "In the model all sites are alike, and each fragment and top has the best place that was found, so on this face every site can act as the step's edge, and the terraces have no paths of their own. MoO3 or MoOCl3 or SiO leaves as fast as its vapour pressure in the model allows at 550 to 650 °C in rev-vdW-DF2; 50 and 550 to 650 °C in optB88-vdW; 300 and 425 to 500 °C in RPBE. That rate is an upper bound, and the pressure can be several powers of ten off, so any etching, onset or end of growth there is unsure. At 275 to 300 °C in RPBE the cycles don't settle, but swing, and their mean is given. Such swings need the model's uniform layer, and may not be real. Up to 400 °C the film is etched as MoOCl3 in only some functionals (50 to 150 and 325 to 400 °C in RPBE), so that may be their error. Near or below the simulated amounts of O*, DFT's layers rebuild the face or react, so their saturation is unsure, and a real face may go on reacting.", "rev-vdW-DF2": 0.0, "r²SCAN+rVV10": 0.0, "optB88-vdW": 0.0, "RPBE": 0.0}], "agreement": {"margin": 25.0, "all methods but RPBE": {"on_each_member's_sign": {"agree": 0, "disagree": 0, "too_close_to_tell": 12}, "on_each_pair's_order": {"agree": 0, "disagree": 0, "too_close_to_tell": 66}}, "all methods": {"on_each_member's_sign": {"agree": 0, "disagree": 0, "too_close_to_tell": 12}, "on_each_pair's_order": {"agree": 0, "disagree": 0, "too_close_to_tell": 66}}, "r²SCAN+rVV10 against rev-vdW-DF2": {"on_each_member's_sign": {"agree": 0, "disagree": 0, "too_close_to_tell": 12}, "on_each_pair's_order": {"agree": 0, "disagree": 0, "too_close_to_tell": 66}, "mean_difference": -10.4, "mean_absolute_difference_as_percent_of_the_mean_size": null, "mean_absolute_difference_in_changes_between_members_as_percent_of_their_mean_size": null}, "optB88-vdW against rev-vdW-DF2": {"on_each_member's_sign": {"agree": 0, "disagree": 0, "too_close_to_tell": 12}, "on_each_pair's_order": {"agree": 0, "disagree": 0, "too_close_to_tell": 66}, "mean_difference": -10.4, "mean_absolute_difference_as_percent_of_the_mean_size": null, "mean_absolute_difference_in_changes_between_members_as_percent_of_their_mean_size": null}, "RPBE against rev-vdW-DF2": {"on_each_member's_sign": {"agree": 0, "disagree": 0, "too_close_to_tell": 12}, "on_each_pair's_order": {"agree": 0, "disagree": 0, "too_close_to_tell": 66}, "mean_difference": -8.33, "mean_absolute_difference_as_percent_of_the_mean_size": null, "mean_absolute_difference_in_changes_between_members_as_percent_of_their_mean_size": null}}}]}